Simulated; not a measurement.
{"property": "segregation of a dopant, solute or vacancy to a planar fault", "host": "AlN", "host_structure": "wurtzite", "fault": "inversion domain boundary of the type IDB* on (1 0 -1 0)", "guest": "Sb on a site of Al, neutral", "series": ["Guests on sites of Al at the inversion domain boundary of the type IDB* on (1 0 -1 0) in wurtzite AlN"], "definition": "A segregation energy is that of the cell with the guest at a site, less that with it at the reference, 9.0 Å from the fault's middle. A negative one means that the fault binds the guest. The two elements change places across the boundary, and one side is shifted by c/2, so that as built no like atoms bond. The record is for this charge alone, which needn't be the stable one.", "method": "r²SCAN, with plane waves and PAW, in a fixed periodic cell of 840 sites, in which the faults lie 19 Å apart and the guest 14.9 Å from its images. The learned potential PET-MAD, which knows no charge, relaxed 24 starts, with the guest or its neighbours pushed off each site. r²SCAN relaxed every atom, from each ideal site, and from six pushes of the guest or a neighbour, shaken and without symmetry. The plane waves faded out smoothly about a cutoff of 510 eV, with Gaussian smearing of 0.01 eV, and energies are taken to zero width. The k-mesh was 2×2×1, shifted off Γ. The DFT code's search for lower electronic states ran on each final structure, and included magnetic ones. PBEsol repeated the main sites as single points on r²SCAN's structures, at 480 eV. The structures were scaled by 1.002 for PBEsol, which brings the pure host to that functional's own volume. There is no spin–orbit coupling, and no vibration or temperature. Neighbours are listed out to 2.30 Å, or to 1.22 times the nearest one's distance if that is more. Each site was also relaxed with each of its four neighbours pushed away in turn.", "known_errors": "No segregation energy has been checked against a measurement. Wider or longer cells moved ten guests' energies by 0.003 eV (3%) on average, and at most by 0.019. A search with about three times the starts, and harder shakes, changed one of 32 cases drawn at random by over 0.01 eV: an interstitial H, by 0.08. None of those guests had a lone pair.", "doubts": ["Some of these results are doubtful; see the notes after them."], "sites": [{"height_ang": -0.94, "r2SCAN": {"without_the_guest": {"neighbours_ang": "2 N at 1.874, 1 N at 1.883, 1 N at 1.921", "bader_charge_e": 2.5}, "neighbours_ang": "2 N at 2.151, 1 N at 2.168, 1 N at 2.227", "move_off_the_site_ang": 0.39, "bader_charge_e": 1.53, "gap_on_a_mesh_that_misses_the_band_edges_eV": 2.5}}, {"height_ang": -1.8, "r2SCAN": {"without_the_guest": {"neighbours_ang": "2 N at 1.871, 1 N at 1.890, 1 N at 1.896", "bader_charge_e": 2.51}, "neighbours_ang": "2 N at 2.059, 1 N at 2.101", "move_off_the_site_ang": 0.12, "bader_charge_e": 1.53, "gap_on_a_mesh_that_misses_the_band_edges_eV": 2.71}}, {"height_ang": -3.61, "segregation_energy_eV": {"r2SCAN": 0.016}, "r2SCAN": {"without_the_guest": {"neighbours_ang": "2 N at 1.887, 2 N at 1.895", "bader_charge_e": 2.5}, "neighbours_ang": "2 N at 2.088, 1 N at 2.104", "move_off_the_site_ang": 0.08, "bader_charge_e": 1.51, "gap_on_a_mesh_that_misses_the_band_edges_eV": 2.63}}, {"height_ang": -4.5, "segregation_energy_eV": {"r2SCAN": -0.013}, "r2SCAN": {"without_the_guest": {"neighbours_ang": "3 N at 1.888, 1 N at 1.901", "bader_charge_e": 2.5}, "neighbours_ang": "2 N at 2.085, 1 N at 2.090", "move_off_the_site_ang": 0.08, "bader_charge_e": 1.5, "gap_on_a_mesh_that_misses_the_band_edges_eV": 2.69}}, {"height_ang": -7.19, "segregation_energy_eV": {"r2SCAN": -0.001}, "r2SCAN": {"without_the_guest": {"neighbours_ang": "3 N at 1.888, 1 N at 1.900", "bader_charge_e": 2.5}, "neighbours_ang": "3 N at 2.088", "move_off_the_site_ang": 0.08, "bader_charge_e": 1.5, "gap_on_a_mesh_that_misses_the_band_edges_eV": 2.69}}, {"height_ang": 8.98, "role": "the reference", "stands_at_eV": 0.0, "r2SCAN": {"without_the_guest": {"neighbours_ang": "3 N at 1.888, 1 N at 1.900", "bader_charge_e": 2.5}, "neighbours_ang": "3 N at 2.088", "move_off_the_site_ang": 0.08, "bader_charge_e": 1.5, "gap_on_a_mesh_that_misses_the_band_edges_eV": 2.68}}], "relaxation_volume_at_the_reference_from_the_cell's_pressure_r2SCAN_ang3": 12.4, "clean_fault_r2SCAN": {"energy_mJ_per_m2": 245, "expansion_along_the_normal_ang": 0.029, "volume_for_each_site_ang3": 10.42}, "perfect_crystal_r2SCAN": {"space_group": "P6_3mc (186)", "unstrained_cell_to_which_the_indices_refer": {"a_ang": 3.107, "b_ang": 3.107, "c_ang": 4.979, "alpha": 90.0, "beta": 90.0, "gamma": 120.0}, "bulk_modulus_at_fixed_shape_and_sites_GPa": 211, "unstrained_gap_eV": 4.91}, "structures_r2SCAN": {"about": "The atoms are those nearest the guest, in Å from it, with z along the fault's normal.", "cell_ang": [[0.0, 14.937, 0.0], [-15.536, 0.0, 0.0], [0.0, 0.0, 37.73]], "at_a_height_of_-0.94_ang": ["Sb 0.000 0.000 0.000", "N -1.727 0.331 -1.238", "N 1.727 0.331 -1.238", "N 0.000 -2.163 -0.159", "N 0.000 -0.484 2.174", "N 0.000 2.828 -0.322", "Al 0.000 -2.255 1.779", "Al -1.594 2.235 -1.156", "Al 1.595 2.235 -1.156", "Al -1.577 0.335 2.640", "Al 1.578 0.335 2.641", "Al 3.165 -0.303 -0.236", "Al -3.165 -0.303 -0.236", "Al 0.000 2.834 1.601", "Al -1.556 -2.772 -1.085", "Al 1.556 -2.772 -1.085", "Al -1.579 -0.316 -2.968", "Al 1.579 -0.316 -2.968"], "at_the_reference": ["Sb 0.000 0.000 0.000", "N 1.666 -0.808 0.964", "N -1.666 -0.808 0.964", "N 0.000 -0.809 -1.926", "N 0.000 2.646 0.000", "Al 3.144 -0.084 0.004", "Al -3.144 -0.084 0.004", "Al 1.570 -0.084 -2.726", "Al -1.570 -0.084 -2.726", "Al 1.575 -0.084 2.726", "Al -1.575 -0.084 2.726", "Al 0.000 2.569 -1.837", "Al 1.590 2.570 0.920", "Al -1.591 2.570 0.920", "N 0.000 -3.197 0.000", "Al 1.577 -2.686 0.913", "Al -1.578 -2.686 0.913", "Al 0.000 -2.687 -1.823"]}, "notes_on_the_results": {"doubts": ["HSE06 gave no result, as its run crashed, or ran out of time or memory.", "The guest or a neighbour lies off its site at the reference, and that form feels its images."]}, "run_times": ["r²SCAN relaxation of the perfect crystal, in the DFT code (4 atoms): 10 s on 8 vCPUs (AMD EPYC).", "a search of a boundary's structures on the learned potential PET-MAD (56 atoms): 50 s on 16 vCPUs (AMD EPYC).", "r²SCAN relaxation of a fault, with single points of it and of the perfect crystal, in the DFT code (56 atoms): 285 s on 16 vCPUs (AMD EPYC).", "a search of a guest's sites and forms on the learned potential PET-MAD (840 atoms): 356 s on 32 vCPUs (AMD EPYC).", "r²SCAN runs of the wide cell without a guest, in the DFT code, 2 runs (840 atoms): 11 to 32 s each on one H100.", "r²SCAN relaxation and single point of a guest at one site, in the DFT code, 66 runs (840 atoms): 54 to 148 s each on one H100.", "PBEsol search for the perfect crystal's volume, in the DFT code (4 atoms): 4 s on 8 vCPUs (AMD EPYC).", "PBEsol single points on r²SCAN's structures, in the DFT code, 3 runs (840 atoms): 22 to 48 s each on one H100."]}